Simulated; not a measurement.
{"film": "amorphous In–Ga–Zn oxide (In:Ga:Zn = 2:2:1)", "defect": "one Cl in place of an O", "series": "Cl atoms in place of O in amorphous In–Ga–Zn oxide (In:Ga:Zn = 2:2:1), from site to site", "method": "Plane-wave PAW DFT in our DFT code, at the one k-point (¼, ¼, ¼) and at the film's own fixed lattice. r²SCAN found the structures, with the middle of a smooth cutoff at 330 eV in the searches and then at 540 eV. HSE06, DD-PBE0 and HISS are single points at those structures, at 510 eV. DD-PBE0 has 1/ε∞ = 0.278 of exact exchange, by the film's calculated ε∞, and HISS is a double range-separated hybrid. An even number of electrons was relaxed without spin, and then tested for a lower magnetic state in r²SCAN, but not in the hybrids. \"HSE06, relaxed\" is no single point, but has each structure converged again in HSE06. At each charge DFT relaxed starting structures about the site. Where a first round of those gave a form of the wanted sort, with an even number of electrons, a learned potential proposed more. The lowest form of that sort was taken, which needn't be the lowest in the cell. Where hops were searched, it then settled, step by step, into any lower minimum that it reaches with its charge kept, either over less than 0.2 eV or, if that minimum is no hop away, by a way no higher than its lowest hop. The film wasn't annealed about it. At +1 it's the ion Cl⁻ at the chosen O's site, or within 2.5 Å of it. At −1, r²SCAN searched for a form that traps two further electrons on metals, of which one lies within 4.2 Å of that site or of the ion. Where there is none, or the level (+1/−1) lies over the conduction edge, it's a shallow donor as far as this search shows, and any such trap is at most metastable. Its starts had the ion at or beside its site, so that form and level are for an ion that has had no time to diffuse away. Parting into a neutral vacancy and a distant ion is often lower, and is estimated apart, where both were calculated. That adds the vacancy's formation energy to that of the added ion that is its cell's lowest in r²SCAN, with no interaction or barrier. Charge 0 wasn't searched, since all three traps of one electron that we tested gave it to the band in a larger cell. A hop moves the defect by over 1.5 Å, or changes which anions are bonded to each other. It keeps its charge all the way, and in r²SCAN has a barrier back of at least 0.15 eV. Ways on which the charge leaves for a band weren't aimed at, and don't count. A move of under 2.5 Å counts only if the ion both loses a metal and gains one. Changing places with an O was hardly searched. A hop may only cross the void that it's in, and leaving that can take several times as much, so the lowest doesn't show how mobile it is. Its hops were aimed at places between the film's atoms. Most leave its own site vacant, though an O may move in. Those by way of a second vacancy, which may be far lower, weren't searched. A hop's barrier is r²SCAN's highest saddle over the start, with no zero-point energy or correction for images. Where it has several, those within 0.1 eV of that one were tested too, and some lower ones, as where its prefactor is large. Its rate adds the waiting time over any of them that lengthens the wait by a quarter or more in some method. An untested one may still be the slowest. A rate is along that one way, and counts no time in any minimum but the start. A hop's end may fall further. A single hop may be undone, so these aren't the activation energies of diffusion. Climbing-image nudged elastic bands (NEBs) ran towards the likeliest neighbouring minima. A saddle was sought at each hump, and any that converged was relaxed down both sides, until saddles, or NEBs with no hump, joined the two ends, or a few rounds had run. The lowest hops found are given, with each sort of end in turn. Rates are from harmonic transition-state theory with quantum modes and no thermal expansion, times Skodje and Truhlar's tunnelling factor for a parabolic barrier. A prefactor is one saddle's rate divided by exp(−barrier/kT), so it includes the zero-point energy, which the barrier leaves out. Every method's rate has r²SCAN's prefactor, in which any other mode within 15 cm⁻¹ of zero counts as 15. The modes are the whole cell's, at the lower cutoff. Structures and charges are r²SCAN's. A way that was still unjoined after a few rounds of NEBs was dropped, unless those put it under every joined hop, in which case more were run. In, Ga and Zn count as bonded to O, F or N within 2.65, 2.35 and 2.5 Å, and to Cl within 0.35 more. Two anions are bonded within 2.1 Å, or 2.3 with Cl. A metal's count of O leaves out an added O₂. Its bond to O is broken or made if it passes that length by 0.15 Å on both sides.", "film's_making": "The film is modelled by 8 cubic, periodic and stoichiometric cells of 168 atoms, with no surface and no hydrogen of their own. A learned potential cooled each from a melt, at 10 K/ps from 1,900 to 700 K, at no pressure. r²SCAN relaxed the cells to zero pressure, though a cube keeps a shear stress of about 1 GPa, and aged them: it put a vacancy (neutral, and +2) or a proton at each O, or a hydride beside each metal atom, relaxed, undid that and relaxed again, and kept any form that was over 0.04 eV lower with no O–O or metal–metal bond. A wider search can still find lower ones. A sputtered or ALD film isn't made so, and its structure may differ.", "known_errors": "At 14 sites of seven such defects in two compositions, r²SCAN's search was repeated with about twice the starts and paths. Two, of F and Cl in an O's place, found lower starts and hadn't ended. Of the others' 14 lowest barriers, eight stayed within 0.05 eV, and six fell, by 3 to 23%, so a lower hop is often missed. Converged again in cells four times as large, in r²SCAN at the lower cutoff, 13 barriers moved by 0.06 eV (root mean square; 4% of their mean), and one of them by about 20%. Another, which moves 26 atoms, didn't converge there. At the same structures, 94 r²SCAN barriers, none of them O₂'s, differed in VASP by 0.05 eV (root mean square; 4% of their mean), and the oxide ion's by 9%. Against the RPA at the same structures, 131 barriers of F, Cl, N₂ and the oxide ion differed by 8% in r²SCAN, 4% in HSE06, 5% in DD-PBE0 and 14% in HISS (root mean squares, over their mean of 1.3 eV). These defects' prefactors weren't tested, and nor was the harmonic approximation.", "lab_check": "We know of no measured barrier or rate that is surely this defect's, so these values are unchecked.", "cell": {"atoms": "In28 Ga28 Zn14 O98", "side_Å": 12.84, "film's_density_g/cm³": 5.88}, "site": "cell 3, site 73 (In2GaZn), an O that was chosen at random, apart from its cell's others", "charges": [{"charge": "+1", "start": {"it_is": "a chloride ion", "its_anions": [{"atom": "Cl", "its_metals_(and_how_many_O_each_has)": "Ga at 2.51 Å (4 O), In at 2.54 Å (4 O), Zn at 2.68 Å (5 O), In at 2.88 Å (4 O)", "Bader_charge_e": -0.64}]}, "search": "36 relaxations at neighbouring places, 37 NEBs and 36 saddles, some of which may be the same", "hops": [{"hop": "Cl moves to another place", "its_move_Å": 2.66, "its_metals": {"kept": "InGa", "lost": "InZn", "gained": "In"}, "from_its_site_at_the_start_and_the_end_Å": [0.9, 1.8], "an_O_ends_within_1_Å_of_where_it_was": false, "saddles_on_the_way": 2, "film's_change": {"furthest_move": "Cl by 2.66 Å", "move_over_0.5_Å": "1 Cl, 1 Zn, 1 In and 5 O", "bonds_broken": "2 In–O and 2 Zn–O", "bonds_made": "2 In–O, 1 Ga–O and 2 Zn–O"}, "saddle": {"its_unstable_mode_moves_most": "Zn", "its_anions": [{"atom": "Cl", "its_metals_(and_how_many_O_each_has)": "Ga at 2.41 Å (4 O), In at 2.47 Å (4 O), In at 2.50 Å (3 O), Zn at 2.57 Å (5 O)", "Bader_charge_e": -0.61}], "atoms_within_3.5_Å_of_the_moving_Cl_xyz": "Cl 0.00 0.00 0.00; Ga -0.70 1.26 1.93; In -2.40 -0.52 -0.28; In 1.21 -2.12 0.56; Zn 1.72 1.90 -0.29; O 0.78 -1.69 -2.06; O 2.74 0.47 0.45; O -2.13 -0.04 1.84; O 0.27 2.60 1.05; Ga 0.03 -0.20 -2.84; O 1.19 1.28 -2.27; O -1.75 -0.02 -2.31; O 0.62 0.44 2.89; O -0.59 -2.97 0.17", "imaginary_wavenumber_cm⁻¹": 70}, "end": {"it_is": "a chloride ion", "its_anions": [{"atom": "Cl", "its_metals_(and_how_many_O_each_has)": "Ga at 2.34 Å (4 O), In at 2.49 Å (5 O), In at 2.78 Å (5 O)", "Bader_charge_e": -0.64}]}, "end_over_the_start_eV": {"r²SCAN": 0.49, "HSE06": 0.56, "DD-PBE0": 0.57, "HISS": 0.71, "HSE06, relaxed": 0.55}, "barrier_eV": {"r²SCAN": 0.97, "HSE06": 0.97, "DD-PBE0": 0.97, "HISS": 1.02, "HSE06, relaxed": 0.95}, "barrier's_range_across_methods": {"eV": 0.08, "percent_of_their_mean": 8}, "zero-point_change_eV": 0.0, "rates": {"100 °C": {"prefactor_THz": 7.1, "log10_of_the_rate_per_second": {"r²SCAN": -0.2, "HSE06": -0.2, "DD-PBE0": -0.2, "HISS": -1.0, "HSE06, relaxed": 0.0}, "range_in_decades": 1.0}, "250 °C": {"prefactor_THz": 7.1, "log10_of_the_rate_per_second": {"r²SCAN": 3.5, "HSE06": 3.5, "DD-PBE0": 3.5, "HISS": 3.0, "HSE06, relaxed": 3.7}, "range_in_decades": 0.7}, "400 °C": {"prefactor_THz": 7.2, "log10_of_the_rate_per_second": {"r²SCAN": 5.6, "HSE06": 5.6, "DD-PBE0": 5.6, "HISS": 5.2, "HSE06, relaxed": 5.8}, "range_in_decades": 0.6}}}], "barriers_of_the_other_hops_that_were_found,_in_r²SCAN_at_the_lower_cutoff_eV": [2.12, 2.7, 2.72, 3.0], "notes": ["While its hops were searched, it settled 0.10 eV under the first search's lowest form, in r²SCAN, and they start from there.", "r²SCAN's search also met a minimum 0.69 eV under the start, with the defect 3.0 Å away and 17 of the atoms moved by over 0.5 Å. That may be a gain of the film's own."]}], "note_on_the_runs": "A run of rough relaxations has up to four, with the time of all and the steps of the longest.", "run_times": ["rough r²SCAN relaxations of a search, in our DFT code, 10 runs (168 atoms): 445 to 1,202 s each on 4 vCPUs (AMD EPYC, Intel Xeon).", "rough r²SCAN bands, with their saddles and descents, in our DFT code, 37 runs (168 atoms): 213 to 6,547 s each on 4 vCPUs (AMD EPYC, AMD EPYC 9755, Intel Xeon).", "r²SCAN saddle search and single point, in our DFT code (168 atoms): 215 s on 8 vCPUs (AMD EPYC).", "single points in HSE06, DD-PBE0, HISS, with the search for lower states, in our DFT code, 2 runs (168 atoms): 39 to 40 s each on one H100.", "HSE06 saddle search and single point, in our DFT code (168 atoms): 30 s on one H100.", "r²SCAN relaxation and single point, in our DFT code (168 atoms): 288 s on 8 vCPUs (AMD EPYC 9755).", "HSE06 relaxation and single point, in our DFT code (168 atoms): 23 s on one H100.", "the whole cell's rough r²SCAN force constants, by finite differences, in our DFT code, 2 runs (168 atoms): 170 to 176 s each on one H100."]}